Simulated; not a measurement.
{"material": "amorphous Ge₂₄Se₇₆", "family": "chalcogenide glasses", "design": {"Ge": 24, "As": 0, "Sb": 0, "Si": 0, "Ga": 0, "chalcogens": {"Se": 100}}, "nominal_atomic_percent": {"Ge": 24, "Se": 76.0}, "method": "One small cell of this glass, which a learned potential quenched from the melt. r²SCAN-D3 in the DFT code relaxed the atoms without spin, in a cell whose volume the potential had set, and HSE06 was run on the result. A gap lies between a cell's highest filled and lowest empty levels at Γ. The gap without tail states leaves about four orbitals per hundred atoms out of each band. The formation energy is from the elements' crystals, with no correction. The quench is many orders of magnitude faster than any real melt's, and the glass has no hydrogen or pores, so a deposited film may be denser or lighter. This composition may crystallise or unmix when it is really melted. In tests r²SCAN-D3 lowered the potential's resting cells by 20 to 75 meV/atom, so the potential's structures are approximate.", "check_against_measurements": "None of these values has been checked against measurements.", "atoms_in_the_cell": {"Ge": 19, "Se": 60}, "shows_crystalline_order": false, "formation_energy_ev_per_atom": -0.129, "r2scan_gap_ev": 1.302, "r2scan_gap_without_tail_states_ev": 1.889, "hse06_gap_ev": 1.911, "hse06_gap_without_tail_states_ev": 2.498, "relaxation": {"converged": true, "steps": 18, "energy_change_ev": -2.222, "largest_force_left_ev_per_angstrom": 0.032}, "structure_from_the_learned_potential": {"cubic_cell_side_angstrom": 13.749, "positions_angstrom": {"Ge": [[5.448, 11.509, 2.205], [10.043, 0.679, 8.603], [8.695, 7.639, 12.509], [2.276, 4.614, 4.09], [2.637, 1.408, 10.793], [3.41, 8.029, 12.371], [11.737, 7.793, 12.723], [7.792, 3.317, 4.045], [3.632, 12.986, 7.619], [6.928, 0.413, 1.593], [4.346, 9.462, 8.922], [11.69, 12.471, 5.77], [0.69, 0.141, 5.774], [6.714, 13.349, 9.526], [0.873, 7.536, 4.635], [12.354, 9.489, 3.776], [1.651, 3.127, 13.541], [11.291, 3.47, 9.275], [8.933, 5.752, 6.096]], "Se": [[10.182, 6.591, 0.304], [7.251, 2.006, 13.602], [11.515, 4.451, 11.437], [12.154, 4.871, 7.56], [0.566, 2.479, 6.387], [3.747, 9.918, 1.676], [4.267, 9.832, 5.146], [8.228, 1.014, 3.477], [6.339, 9.909, 10.168], [10.941, 1.848, 13.677], [9.811, 0.09, 6.31], [7.189, 4.921, 2.355], [9.042, 2.834, 8.858], [3.639, 4.083, 0.754], [5.266, 8.579, 6.892], [12.393, 2.542, 1.638], [11.919, 10.224, 1.554], [9.126, 3.213, 0.598], [7.281, 7.342, 9.082], [8.038, 6.029, 10.831], [6.238, 10.836, 4.344], [5.3, 6.84, 13.279], [13.462, 8.687, 0.383], [9.906, 3.994, 4.859], [4.737, 1.3, 11.918], [12.223, 1.287, 9.35], [4.665, 0.003, 2.207], [13.574, 4.371, 0.741], [1.596, 6.778, 6.791], [2.895, 13.182, 5.331], [6.874, 5.169, 7.173], [12.913, 13.497, 3.998], [1.504, 0.776, 0.277], [10.685, 10.383, 5.229], [6.838, 8.593, 13.65], [3.553, 3.027, 2.858], [1.691, 3.541, 11.21], [1.568, 6.864, 13.219], [6.007, 12.866, 7.317], [0.851, 9.91, 4.478], [6.185, 3.329, 5.814], [12.339, 7.124, 4.082], [6.481, 6.709, 3.732], [6.163, 1.848, 10.117], [1.214, 13.6, 11.88], [8.462, 7.607, 4.65], [7.349, 11.919, 0.843], [13.433, 12.421, 7.384], [0.103, 3.6, 4.368], [2.629, 11.095, 8.662], [10.476, 6.515, 7.76], [3.196, 7.673, 10.007], [10.19, 9.299, 11.687], [2.754, 1.311, 8.437], [12.641, 6.446, 10.955], [9.008, 12.774, 9.945], [3.489, 10.317, 13.119], [5.561, 11.981, 11.081], [3.225, 5.165, 6.208], [2.258, 6.671, 2.941]]}}, "structure_relaxed_by_dft": {"cubic_cell_side_angstrom": 13.749, "positions_angstrom": {"Ge": [[5.736, 11.297, 2.302], [10.003, 0.738, 8.537], [8.927, 7.496, 12.674], [2.246, 4.315, 4.009], [2.578, 1.364, 10.725], [3.514, 8.104, 12.317], [11.993, 8.073, 12.995], [7.546, 3.36, 3.978], [3.804, 13.147, 7.6], [7.085, 0.236, 1.619], [4.556, 9.656, 9.027], [11.86, 12.401, 5.876], [0.751, 0.181, 5.856], [6.721, 13.579, 9.69], [0.863, 7.36, 4.481], [12.319, 9.376, 3.96], [1.607, 3.003, 13.528], [10.737, 3.647, 9.04], [8.728, 5.862, 5.999]], "Se": [[10.51, 6.635, 0.48], [7.384, 1.565, 13.428], [10.511, 5.109, 10.887], [11.895, 4.886, 7.368], [0.281, 2.474, 6.395], [4.17, 9.596, 1.718], [4.281, 9.984, 5.441], [8.103, 1.075, 3.562], [6.388, 10.243, 10.429], [10.973, 2.009, 13.189], [10.085, 0.159, 6.244], [6.862, 4.846, 2.204], [8.682, 2.701, 8.283], [3.65, 3.87, 0.703], [5.112, 8.472, 6.996], [12.255, 2.128, 1.361], [11.532, 10.389, 1.956], [9.018, 3.136, 0.149], [7.608, 7.342, 9.282], [8.147, 5.832, 10.907], [6.277, 10.967, 4.575], [5.34, 6.772, 13.231], [13.235, 9.613, 0.557], [9.653, 4.068, 4.778], [4.649, 1.493, 11.902], [11.957, 1.657, 9.531], [4.784, 13.395, 1.766], [13.564, 4.036, 0.991], [1.375, 6.399, 6.606], [3.031, 13.424, 5.343], [6.75, 5.195, 7.2], [13.149, 13.189, 4.029], [1.807, 0.62, 0.115], [10.838, 10.29, 5.576], [6.985, 8.348, 0.029], [3.536, 2.738, 2.746], [1.454, 3.425, 11.203], [1.652, 6.763, 13.133], [6.16, 13.069, 7.423], [0.88, 9.739, 4.363], [6.008, 3.349, 5.799], [12.293, 7.014, 3.985], [6.225, 6.579, 3.642], [6.172, 2.105, 10.198], [1.193, 13.493, 11.773], [8.177, 7.597, 4.449], [7.923, 11.734, 1.459], [13.533, 12.551, 7.552], [0.029, 3.382, 4.265], [2.857, 11.283, 8.726], [10.383, 6.661, 7.533], [3.168, 7.973, 10.004], [10.313, 9.078, 11.599], [2.796, 1.417, 8.393], [13.644, 7.06, 11.582], [8.995, 12.924, 9.982], [3.491, 10.285, 13.313], [5.554, 12.29, 11.3], [3.226, 5.026, 6.06], [2.195, 6.368, 2.807]]}}, "run_times": ["a learned potential's quench at 0.5 K/ps in LAMMPS, 4 melts to a run, 4 runs (400 atoms): 5,751 to 5,779 s each on 4 vCPUs (AMD EPYC).", "a learned potential's quench of 6 small cells in LAMMPS (79 atoms): 156 s on 4 vCPUs (Intel Xeon).", "r²SCAN-D3 relaxation, 6 runs (79 to 80 atoms): 109 to 362 s each on 16 vCPUs (AMD EPYC, Intel Xeon).", "r²SCAN-D3 single point, 6 runs (79 to 80 atoms): 12 to 24 s each on 16 vCPUs (AMD EPYC, Intel Xeon).", "HSE06 single point, 6 runs (79 to 80 atoms): 32 to 70 s each on 16 vCPUs (AMD EPYC, Intel Xeon)."]}